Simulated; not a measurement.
{"series": "Adsorption of C2H6 on wurtzite ZnO(10-10)", "what_changes": "how the surface is ended", "about": "These values are gathered from the members' own records, and the series may have further members that aren't given here. A pair of members is compared in the methods that have both. The methods disagree on it if two put it in opposite orders, each by more than any stated margin, and it's otherwise too close to tell if one is within that margin. Signs are counted likewise. A percentage is null where the mean size is within the margin. Agreement between methods doesn't show that they're right.", "quantities": [{"quantity": "adsorption energy, in eV", "methods_and_checks": ["Plane-wave PAW DFT, with one adsorbate in a periodic slab's cell. A learned potential proposed the poses, r²SCAN+rVV10 relaxed the best, and the other functionals took its lowest structure, which they relaxed again on metals and left as it was elsewhere, so another form may be lower in them. Each value is for the lowest structure found in which the adsorbate stays whole, counted from the clean slab and the free adsorbate, and is negative for binding. A member that reacted in every start, or in effect in its lowest structure, is missing. Reactions weren't searched for and no barrier was calculated, so a member with no remark on a lower product may be only metastable too. Members can also differ in their cell, as each one's coverage shows, and unlike surfaces in their slab's thickness and in how fully they're ended."], "members": [{"member": "bare wurtzite ZnO(10-10)", "note": "0.7 per nm²; H partly bonded to the surface's Zn at 2.18 Å", "r²SCAN+rVV10": -0.47, "rev-vdW-DF2": -0.33, "RPBE-D3": -0.45, "HSE06-D3": -0.44, "ωB97M-V": -0.45}, {"member": "fluorinated wurtzite ZnO(10-10), with 11.9 F per nm²", "note": "0.7 per nm²; no bond to the surface; counted from a metastable form of the clean slab; its class is unchecked against measurements", "r²SCAN+rVV10": -0.3, "rev-vdW-DF2": -0.21, "RPBE-D3": -0.28, "HSE06-D3": -0.27, "ωB97M-V": -0.28}, {"member": "hydroxylated wurtzite ZnO(10-10), with 3.0 terminal OH, 3.0 bridging OH and 3.0 H₂O per nm²", "note": "0.7 per nm²; no bond to the surface; its class is unchecked against measurements", "r²SCAN+rVV10": -0.3, "rev-vdW-DF2": -0.21, "RPBE-D3": -0.29, "HSE06-D3": -0.26, "ωB97M-V": -0.3}], "agreement": {"margin": 0.05, "all methods": {"on_each_member's_sign": {"agree": 3, "disagree": 0}, "on_each_pair's_order": {"agree": 2, "disagree": 0, "too_close_to_tell": 1}}, "rev-vdW-DF2 against r²SCAN+rVV10": {"on_each_member's_sign": {"agree": 3, "disagree": 0}, "on_each_pair's_order": {"agree": 2, "disagree": 0, "too_close_to_tell": 1}, "mean_difference": 0.107, "mean_absolute_difference_as_percent_of_the_mean_size": 29.9, "mean_absolute_difference_in_changes_between_members_as_percent_of_their_mean_size": 29.4}, "RPBE-D3 against r²SCAN+rVV10": {"on_each_member's_sign": {"agree": 3, "disagree": 0}, "on_each_pair's_order": {"agree": 2, "disagree": 0, "too_close_to_tell": 1}, "mean_difference": 0.0167, "mean_absolute_difference_as_percent_of_the_mean_size": 4.7, "mean_absolute_difference_in_changes_between_members_as_percent_of_their_mean_size": 5.9}, "HSE06-D3 against r²SCAN+rVV10": {"on_each_member's_sign": {"agree": 3, "disagree": 0}, "on_each_pair's_order": {"agree": 2, "disagree": 0, "too_close_to_tell": 1}, "mean_difference": 0.0333, "mean_absolute_difference_as_percent_of_the_mean_size": 9.3, "mean_absolute_difference_in_changes_between_members_as_percent_of_their_mean_size": 5.9}, "ωB97M-V against r²SCAN+rVV10": {"on_each_member's_sign": {"agree": 3, "disagree": 0}, "on_each_pair's_order": {"agree": 2, "disagree": 0, "too_close_to_tell": 1}, "mean_difference": 0.0133, "mean_absolute_difference_as_percent_of_the_mean_size": 3.7, "mean_absolute_difference_in_changes_between_members_as_percent_of_their_mean_size": 11.8}}}]}